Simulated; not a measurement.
{"formula": "Rb2TiAt6", "space_group": "Fm-3m", "property": "electric field gradients and quadrupole couplings", "method": {"name": "r²SCAN+rVV10", "program": "dft", "known_error": "In our tests on 74 crystals, 83 quadrupole couplings of various elements lay typically 10% from the measured ones, and within 25% four times in five, though small ones can be far off."}, "notes": ["The gradients are for atoms at rest. Vzz is the tensor's principal value of largest size.", "Spin–orbit coupling is left out, which can move the gradients at and beside At. In our tests it moved some heavy elements' by next to nothing, and Bi's in Bi₂Se₃ by over half.", "We haven't compared a gradient at At with measurement, so the known error doesn't cover it.", "The remaining notes are on the crystal's structure and ground state.", "Nearly all the compounds of At from which the hull is built are copies of like elements' compounds, so a missing competing phase is likelier than usual.", "Spin–orbit coupling, left out unless a result names it, is strong in At. In our r²SCAN tests it raised four astatides' formation energies by 0.2 eV per At atom, lowered KAtF₄'s by as much, and narrowed the astatides' gaps by up to 0.9 eV.", "The ground state's two gaps alone don't show whether spin–orbit coupling has inverted the bands.", "With spin–orbit coupling a gap in r²SCAN+rVV10 is usually too narrow, unless the bands are inverted, so it needn't be nearer the real one than the gap without."], "caution": "The crystal's structure or ground state is in some doubt; see the notes after the results.", "structure": {"cell": {"a": 11.584}, "sites": [["Rb", "8c", 0.25, 0.25, 0.25], ["Ti", "4a", 0, 0, 0], ["At", "24e", 0.2464, 0, 0]], "relaxed_in": "r²SCAN+rVV10", "starting_structure": "a guess, made by putting other elements into another crystal's structure, with its cell estimated from like compounds, by learned potentials and a fit to DFT's volumes"}, "values": {"sites": {"Rb": {"Vzz_1e21_V_per_m2": 0.0}, "Ti": {"Vzz_1e21_V_per_m2": 0.0}, "At": {"Vzz_1e21_V_per_m2": 64.4, "asymmetry": 0.0, "Vzz_axis": "along ⟨100⟩ (towards a neighbouring Ti)"}}}, "ground_state": {"method": "r²SCAN+rVV10", "program": "dft", "energy_above_hull_meV_per_atom": 0, "magnetic_order": "none"}, "notes_on_the_results": {"notes": ["Among the atoms of At, Vzz lies along 3 different directions.", "By Löwdin's projections, At's p orbital along the axis of Vzz holds 1.64 electrons, and the two across it 1.87 each on average. These counts move charge from anions to cations, so they compare only between sites with like neighbours, and to about 0.03 electron. In our tests such counts followed large changes of a gradient, but not always those of about 10%.", "The remaining notes are on the crystal's structure and ground state.", "At its size, the gap in r²SCAN+rVV10 is typically 20 to 40% too narrow, by our tests, and can be under half the real one."]}, "run_times": {"this_property": ["r²SCAN+rVV10 single point with electric field gradients (9 atoms, 5×5×5 k-mesh): 33 s on 4 vCPUs (Intel Xeon).", "r²SCAN+rVV10 single point (9 atoms, 5×5×5 k-mesh): 30 s on 4 vCPUs (Intel Xeon).", "Together these used 4.2 vCPU-minutes."]}}